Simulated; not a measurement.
{"formula": "LaPt4In", "space_group": "Cmmm", "property": "orbital make-up of the electronic states", "method": {"name": "r²SCAN, with Löwdin's projections of the states", "program": "our DFT code", "known_error": "In our tests on 61 crystals, our DFT code and VASP agreed within 0.05 eV on a centre and 1 point on a share nine times in ten, but another choice of orbitals often changes a share by 10 to 60% of itself, and typically moves a centre by 0.1 eV, or by 0.3 for an early metal's d and 0.7 for a metal's p."}, "notes": ["Our DFT code projects the states on free atoms' orbitals, made orthogonal by Löwdin's method, and our own script averages over energy, so counts and shares are approximate.", "A shell's centre is the mean energy of the middle 80% of its filled states, over all its element's atoms, and its marks are the means around their 10% and 90% points. Its count includes its share of the bonds, so a formally empty shell has one too.", "Energies are from the Fermi level, and states are counted down to −12 eV, or −17 for La 5d, In 5s and In 5p. A shell may have gaps between its marks, so its centre is a mean and needn't be a level. Weight in a distant band can pull a mark far out, and the centre too.", "Densities of states are of both spins, and are converged to about 5%, except beside narrow peaks and in dips. Those at the Fermi level are averaged over about 0.1 eV, so beside a steep edge they take in its tail.", "The rest of the states lies in shells that aren't named, such as most elements' outer s, or in no orbital, as between the atoms. Most metals' empty p shells aren't projected on, so their neighbours' counts and shares take in part of that weight.", "The d shell of La is wide enough to take in part of the neighbours' states, so its weight in the filled states and at the Fermi level can be too high.", "The f shell of La is empty in the free atom, so its count is mixed in from other states, and its weight in the filled states and at the Fermi level depends much on the projection.", "These states are calculated without spin–orbit coupling, which would split In 5p and Pt 5d."], "structure": {"cell": {"a": 5.577, "b": 9.328, "c": 4.512}, "sites": [["La", "2a", 0, 0, 0], ["Pt", "4f", 0.25, 0.25, 0.5], ["Pt", "4i", 0, 0.3256, 0], ["In", "2c", 0.5, 0, 0.5]], "relaxed_in": "r²SCAN", "starting_structure": "a guess, made by putting other elements into a known structure and scaling its cell"}, "values": {"filled_shells": {"La 5d": {"electrons_per_atom": 2.0, "centre_eV": -3.27, "lower_mark_eV": -6.3, "upper_mark_eV": -0.7}, "La 4f": {"electrons_per_atom": 0.2, "centre_eV": -2.31, "lower_mark_eV": -4.8, "upper_mark_eV": -0.5}, "Pt 5d": {"electrons_per_atom": 9.0, "centre_eV": -3.27, "lower_mark_eV": -5.4, "upper_mark_eV": -1.4}, "In 5s": {"electrons_per_atom": 1.1, "centre_eV": -6.88, "lower_mark_eV": -8.8, "upper_mark_eV": -2.0}, "In 5p": {"electrons_per_atom": 2.2, "centre_eV": -3.9, "lower_mark_eV": -6.8, "upper_mark_eV": -0.8}}, "states_at_the_fermi_level_per_eV_per_atom": 0.32, "mean_states_per_eV_per_atom_in_ranges_from_the_fermi_level": {"−1.5 to 0 eV": 0.66, "−0.3 to 0 eV": 0.3, "0 to 0.3 eV": 0.41, "0 to 1.5 eV": 0.52}, "shares_at_the_fermi_level_percent": {"Pt 5d": 48, "La 5d": 17, "In 5p": 12, "In 5s": 3, "La 4f": 2, "the rest": 18}, "states_at_the_fermi_level_per_eV_per_atom_of_its_element": {"La 5d": 0.32, "La 4f": 0.037, "Pt 5d": 0.23, "In 5s": 0.066, "In 5p": 0.23}}, "ground_state": {"method": "r²SCAN", "program": "our DFT code", "energy_above_hull_meV_per_atom": 0, "magnetic_order": "none"}, "notes_on_the_results": {"notes": ["Within 1.5 eV of the Fermi level the density of states, per eV and atom and averaged over about 0.1 eV, is highest (1.49) at the lower end of that range. Within 1.5 eV of the Fermi level it is lowest (0.28) at −0.10 eV."]}, "run_times": {"this_property": ["Our DFT code, r²SCAN single point with density of states (6 atoms, 8×8×8 k-mesh, 2,940-point k-mesh for the density of states): 30 s on 16 vCPUs (Intel Xeon)."]}}